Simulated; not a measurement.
{"material": "I-42m Cu₂ZnGeS₄(001) on Pnma CaTiO₃(010)", "family": "junctions of semiconductors and insulators", "design": {"substrate": "CaTiO3", "film": "Cu2ZnGeS4", "fit": 1}, "method": "One abrupt interface between two stoichiometric slabs in vacuum, at 0 K, with the film strained to the substrate. Indices are on the axes of each space group's standard setting. Each crystal was relaxed beforehand in r²SCAN+rVV10 in VASP. The learned potential PET-MAD ranked its faces and endings, and with D3 chose the arrangement, and but for magnetic metals and some other magnets set the film's thinning and inner displacements and each slab's far face, which DFT holds as they are. r²SCAN+rVV10 in our DFT code (PAW, 480 eV, dipole correction) relaxed up to 6 Å on each side of the interface, and the same atoms of each slab alone, for up to three pairs of endings. The values are those of the pair with the highest work of separation less the cost of its two cuts, which is the potential's less what the bare slabs gain in DFT. Band edges are those of the unstrained bulk crystals in HSE06, plus any spin–orbit shift from r²SCAN in VASP, lined up by the atoms' potentials in each slab's middle, and followed to the interface along any field there.", "check_against_measurements": {"summary": "The valence offsets were compared with published measurements on 103 pairs, whatever face was measured, and the conduction offsets on 40, many of them derived from measured gaps. They were 0.91 and 0.93 eV off (root mean square). Half of the valence offsets were within 0.38 eV, but 19 missed by over 1 eV, and the worst by 3.9 eV. Sorted afterwards, those with a face that is said to be made neutral by a partly filled plane, or with a warning of a field, did no better than predicting no change, and those with a gap of over 6 eV were about 1.2 eV off. The work and the dipole are unchecked. About a fifth of the library was added after this comparison: most of its magnets, ordered alloys and semimetals, every crystal of over 24 atoms, and those with Pr, Nd or a noble gas.", "properties": {"valence offset": {"bar": "missed, with a mean error in a change of 0.92 eV, against a bar of 0.35 and 1.76 for predicting no change", "least_change_taken_as_resolved": "0.95 eV"}, "conduction offset": {"bar": "missed, with a mean error in a change of 0.70 eV, against a bar of 0.35 and 1.42 for predicting no change", "least_change_taken_as_resolved": "0.95 eV"}}}, "warnings": ["Nothing tests how far the two crystals would react in time, or whether this interface could be grown. Other faces, endings or oxygen contents can give very different values."], "caution": "Some of these results are doubtful; see the notes after them.", "substrate": {"formula": "CaTiO3", "space_group": "Pnma", "lattice_lengths_A": [5.444, 7.62, 5.363], "face": "(010)", "cells_in_the_ending": 1, "outer_planes_before_relaxing": "O₂, Ti₂ at 0.3 Å, O₂ at 0.6 Å, Ca₂O₂ at 2.2 Å", "on_the_relaxed_bare_face": "each element's outermost atom lies at a depth of 0.0 Å for O, 0.4 Å for Ti and 2.0 Å for Ca", "hse06_gap_eV": 3.93, "r2scan_rvv10_gap_without_spin_orbit_coupling_eV": 2.82, "spin_orbit_coupling_included": false, "bare_ionisation_energy_eV": 7.66, "bare_electron_affinity_eV": 3.73}, "film": {"formula": "Cu2ZnGeS4", "space_group": "I-42m", "lattice_lengths_A": [5.262, 5.262, 10.58], "face": "(001)", "cells_in_the_ending": 1, "outer_planes_before_relaxing": "Cu, S₂ at 1.3 Å, ZnGe at 2.6 Å (the cut goes through a plane of Cu₂, and leaves it partly filled, with Cu)", "on_the_relaxed_bare_face": "each element's outermost atom lies at a depth of 0.0 Å for Cu, 0.2 Å for S, 1.6 Å for Zn and 1.6 Å for Ge", "note": "The lattice lengths are the unstrained crystal's, and the bare levels the strained film's.", "hse06_gap_eV": 1.66, "r2scan_rvv10_gap_without_spin_orbit_coupling_eV": 0.8, "spin_orbit_coupling_included": true, "bare_ionisation_energy_eV": 5.48, "bare_electron_affinity_eV": 3.82}, "fit": "1 cell of Cu₂ZnGeS₄(001) on 1 of CaTiO₃(010), with [100] along [001], in 29.2 Å² and 90 atoms; the film is strained by +3.5% and +1.9% in the plane and −3.4% along its normal", "values": {"valence_offset_eV": 2.07, "conduction_offset_eV": -0.2, "work_of_separation_J_per_m2": 0.92, "shortest_distance_across_A": 1.92, "interface_dipole_eV": -0.11, "alignment": "straddling (type I), with the lower conduction edge in Cu₂ZnGeS₄ and the higher valence edge in Cu₂ZnGeS₄"}, "standard_errors": {"valence_offset_eV": 0.24, "conduction_offset_eV": 0.24, "interface_dipole_eV": 0.95}, "definitions": {"valence_offset_eV": "The film's valence edge less the substrate's.", "conduction_offset_eV": "The film's conduction edge less the substrate's.", "work_of_separation_J_per_m2": "The energy to part the interface into two relaxed slabs, with the film still strained.", "shortest_distance_across_A": "The shortest distance between an atom of the substrate and one of the film.", "interface_dipole_eV": "How far joining raises the film's levels against the substrate's, from where a common vacuum level puts them.", "standard_errors": "Rough allowances for tied endings, a field in a slab, charge in r²SCAN's bands or a semimetal's gap on the k-mesh. They aren't statistical, and leave out the method's own error."}, "search": ["the learned potential PET-MAD, with D3's dispersion, relaxed 32 placings of 2 pairs of endings, and has a work of separation of 0.93 J/m² for this one", "CaTiO₃ ends, before relaxing and in one cell of its face, in O₂, Ti₂ at 0.3 Å, O₂ at 0.6 Å, Ca₂O₂ at 2.2 Å", "Cu₂ZnGeS₄ ends, before relaxing and in one cell of its face, in Cu, S₂ at 1.3 Å, ZnGe at 2.6 Å (the cut goes through a plane of Cu₂, and leaves it partly filled, with Cu)"], "other_endings": ["in the same DFT with CaTiO₃ ending in Ca₂O₂, O₂ at 1.6 Å, Ti₂ at 1.9 Å, O₂ at 2.2 Å, which ranks 0.01 J/m² behind: valence offset +1.58 eV, conduction offset −0.69 eV, dipole +1.79 eV and work of separation 0.92 J/m², with a bare ionisation energy of 5.26 eV for CaTiO₃ and Cu–O nearest across (its joined cell's furthest atom, of Cu, moved 0.62 Å)", "another pair of endings ties with the first, in this ranking or in the potential's alone, so its values could have come first"], "bonding": "shortest distance across 1.92 Å (Cu–O, the film's atom first); contacts within 1.17 times their covalent radii and 0.7 Å of both atoms' shortest: Cu–O 3.4 per nm² at 1.92 Å, S–Ti 6.9 per nm² at 2.84–2.86 Å", "structure": {"cell_A": [[5.363, 0.0, 0.0], [0.0, 5.444, 0.0], [0.0, 0.0, 57.6]], "symbols": "Ca Ca O O O O Ti Ti O O Ca Ca O O O O Ti Ti O O Ca Ca O O O O Ti Ti O O Ca Ca O O O O Ti Ti O O Ca Ca O O O O Ti Ti O O Cu S S Zn Ge S S Cu Cu S S Zn Ge S S Cu Cu S S Zn Ge S S Cu Cu S S Zn Ge S S Cu Cu S S Zn Ge S S Cu", "substrate_atoms": 50, "positions_from_the_learned_potential_A": [[2.77, 0.26, 7.43], [5.28, 2.98, 7.43], [3.03, 2.59, 7.22], [5.02, 5.31, 7.22], [1.1, 1.6, 8.83], [1.59, 4.32, 8.83], [0.0, 0.05, 9.07], [2.68, 2.78, 9.07], [4.27, 3.81, 9.38], [3.78, 1.09, 9.38], [2.71, 5.23, 11.05], [5.34, 2.51, 11.05], [2.29, 2.82, 11.03], [0.4, 0.1, 11.03], [3.8, 1.14, 12.61], [4.24, 3.86, 12.61], [2.68, 2.72, 12.91], [0.0, 0.0, 12.91], [1.56, 4.3, 13.22], [1.12, 1.58, 13.22], [2.64, 0.22, 14.82], [0.04, 2.95, 14.82], [3.09, 2.62, 14.82], [4.95, 5.34, 14.82], [1.12, 1.58, 16.42], [1.56, 4.3, 16.42], [0.0, 0.0, 16.72], [2.68, 2.72, 16.72], [4.24, 3.86, 17.03], [3.8, 1.14, 17.03], [2.73, 5.22, 18.63], [5.32, 2.5, 18.63], [2.27, 2.82, 18.63], [0.41, 0.1, 18.63], [3.8, 1.16, 20.22], [4.24, 3.89, 20.2], [2.67, 2.66, 20.51], [0.02, 5.38, 20.51], [1.56, 4.32, 20.82], [1.12, 1.6, 20.83], [2.63, 0.2, 22.51], [0.06, 2.89, 22.52], [3.08, 2.65, 22.42], [4.96, 5.33, 22.42], [1.17, 1.45, 24.05], [1.47, 4.18, 24.01], [5.34, 0.06, 24.24], [2.75, 2.84, 24.26], [4.19, 3.86, 24.57], [3.8, 1.13, 24.46], [4.01, 1.4, 50.38], [0.19, 2.81, 50.15], [2.48, 5.42, 50.15], [4.02, 4.11, 48.85], [1.34, 1.39, 48.81], [2.65, 2.7, 47.49], [0.03, 0.08, 47.49], [1.34, 4.11, 46.26], [4.02, 1.39, 46.23], [2.72, 5.43, 45.0], [5.31, 2.8, 45.0], [1.34, 1.39, 43.69], [4.02, 4.11, 43.69], [5.31, 5.42, 42.38], [2.73, 2.8, 42.38], [4.02, 1.39, 41.14], [1.34, 4.11, 41.13], [0.04, 2.7, 39.89], [2.63, 0.08, 39.89], [4.02, 4.11, 38.58], [1.33, 1.39, 38.58], [2.63, 2.7, 37.27], [0.05, 0.07, 37.27], [1.34, 4.11, 36.03], [4.02, 1.39, 36.02], [2.72, 5.43, 34.78], [5.31, 2.8, 34.78], [1.34, 1.39, 33.47], [4.02, 4.11, 33.47], [5.31, 5.42, 32.16], [2.73, 2.8, 32.16], [4.02, 1.39, 30.93], [1.34, 4.11, 30.89], [0.03, 2.7, 29.67], [2.64, 0.09, 29.67], [4.02, 4.12, 28.33], [1.33, 1.39, 28.36], [2.53, 2.8, 27.07], [0.18, 5.41, 27.06], [3.97, 1.31, 26.4]], "relaxed_positions_A": [[2.77, 0.26, 7.43], [5.28, 2.98, 7.43], [3.03, 2.59, 7.22], [5.02, 5.31, 7.22], [1.1, 1.6, 8.83], [1.59, 4.32, 8.83], [0.0, 0.05, 9.07], [2.68, 2.78, 9.07], [4.27, 3.81, 9.38], [3.78, 1.09, 9.38], [2.71, 5.23, 11.05], [5.34, 2.51, 11.05], [2.29, 2.82, 11.03], [0.4, 0.1, 11.03], [3.8, 1.14, 12.61], [4.24, 3.86, 12.61], [2.68, 2.72, 12.91], [0.0, 0.0, 12.91], [1.56, 4.3, 13.22], [1.12, 1.58, 13.22], [2.64, 0.22, 14.82], [0.04, 2.95, 14.82], [3.09, 2.62, 14.82], [4.95, 5.34, 14.82], [1.12, 1.58, 16.42], [1.56, 4.3, 16.42], [0.0, 0.0, 16.72], [2.68, 2.72, 16.72], [4.24, 3.86, 17.03], [3.8, 1.14, 17.03], [2.73, 5.22, 18.63], [5.32, 2.5, 18.63], [2.27, 2.82, 18.63], [0.41, 0.1, 18.63], [3.81, 1.17, 20.22], [4.24, 3.89, 20.2], [2.67, 2.67, 20.51], [0.02, 5.38, 20.51], [1.56, 4.32, 20.82], [1.12, 1.6, 20.85], [2.63, 0.2, 22.51], [0.06, 2.89, 22.53], [3.08, 2.67, 22.43], [4.95, 5.32, 22.42], [1.18, 1.45, 24.06], [1.46, 4.18, 24.0], [5.35, 0.05, 24.25], [2.75, 2.84, 24.27], [4.18, 3.87, 24.61], [3.81, 1.14, 24.44], [4.01, 1.4, 50.43], [0.2, 2.82, 50.2], [2.49, 5.42, 50.2], [4.02, 4.12, 48.9], [1.34, 1.39, 48.86], [2.65, 2.7, 47.53], [0.04, 0.08, 47.53], [1.35, 4.11, 46.31], [4.02, 1.39, 46.27], [2.72, 5.43, 45.04], [5.32, 2.81, 45.05], [1.34, 1.39, 43.73], [4.02, 4.12, 43.73], [5.32, 5.43, 42.43], [2.73, 2.8, 42.43], [4.02, 1.39, 41.18], [1.34, 4.11, 41.18], [0.04, 2.71, 39.93], [2.64, 0.08, 39.94], [4.02, 4.12, 38.62], [1.34, 1.39, 38.63], [2.64, 2.7, 37.32], [0.05, 0.08, 37.32], [1.34, 4.11, 36.07], [4.02, 1.39, 36.07], [2.72, 5.43, 34.82], [5.32, 2.81, 34.83], [1.34, 1.39, 33.51], [4.02, 4.12, 33.52], [5.32, 5.43, 32.21], [2.73, 2.8, 32.21], [4.02, 1.39, 30.97], [1.34, 4.11, 30.95], [0.04, 2.7, 29.71], [2.65, 0.09, 29.71], [4.03, 4.11, 28.38], [1.34, 1.39, 28.4], [2.54, 2.78, 27.1], [0.17, 5.42, 27.09], [3.97, 1.3, 26.35]], "largest_force_eV_per_A": 0.021}, "notes_on_the_results": {"known_limit": "Our DFT code often warns that a k-mesh, which is shifted off Γ, lacks the crystal's symmetry. For 107 bulk crystals with that warning, the HSE06 gaps were within 0.1 eV of VASP's. Its effect on the slabs is untested. ", "warnings": ["Cu₂ZnGeS₄'s bare levels, and so the dipole, are those of its partly filled plane, and may be far from a real surface's. So may the line-up, where the crystals hardly bond."]}, "run_times": ["structure search with the learned potential PET-MAD and D3 (90 atoms): 188 s on 16 vCPUs (AMD EPYC).", "r²SCAN+rVV10 potentials and edges of a bulk crystal in our DFT code, 2 runs (8 to 20 atoms): 7 to 10 s each on 16 vCPUs (AMD EPYC).", "HSE06 band edges of a bulk crystal in our DFT code (20 atoms): 12 s on 60 vCPUs (AMD EPYC).", "HSE06 band edges of a bulk crystal in our DFT code (8 atoms): 18 s on 16 vCPUs (AMD EPYC).", "r²SCAN+rVV10 relaxation of a slab in our DFT code, 5 runs (40 to 90 atoms): 38 to 486 s each on 16 vCPUs (AMD EPYC, Intel Xeon).", "r²SCAN+rVV10 single point of a slab in our DFT code, 5 runs (40 to 90 atoms): 17 to 246 s each on 16 vCPUs (AMD EPYC, Intel Xeon)."]}